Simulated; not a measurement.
{"series": "Wet etching by F⁻, with 1 further water molecule: Si–OSiH₃, with OH or F on the centre", "what_changes": "the number of F groups on the centre", "about": "These values are gathered from the members' own records, and the series may have further members that aren't given here. A pair of members is compared in the methods that have both. The methods disagree on it if two put it in opposite orders, each by more than any stated margin, and it's otherwise too close to tell if one is within that margin. Signs are counted likewise. A percentage is null where the mean size is within the margin. Agreement between methods doesn't show that they're right.", "quantities": [{"quantity": "the free-energy barrier at 25 °C, in kJ/mol, as the largest rise from the separate reactants, their complex or an intermediate", "methods_and_checks": ["Each cluster is a free molecule, whose name gives the bond that breaks after a dash, or as atoms 1 and 2 of its SMILES, and one step's rate isn't a film's etch rate. The functionals' values are def2-TZVPD single points by PySCF 2.15.1, in SMD water unless another continuum is named, on B3LYP-D4's structures, which a learned potential proposed, and with B3LYP-D4's vibrations. Any CCSD(T) is Psi4 1.11's DLPNO, with MP2's correction to the basis limit and ωB97M-V's solvation. The separate reactants are the cluster alone, and the etchant with its waters, each at 1 mol/L but for water, which is pure. Every method's barrier is along the path whose top is the lowest found by ωB97M-V, though it may start from a minimum beside that path, and every method's highest free energy is on that same path, which needn't be the lowest by the other methods. These calculations missed their check against measurements. ωB97M-V's barriers are 13 kJ/mol (17%) off on average for molecules in water, and order 49 of 53 clearly different pairs rightly, but its differences are about as far off as the measured ones are large. Against films' etch rates it's 27 kJ/mol (30%) off for Si, Ge and their compounds, and 44 (54%) too low for metals' oxides. It orders only 24 of 35 clear pairs of films rightly, and wrongly makes nitride faster than silica in dilute HF, and Ge slower than Si in H₂O₂.", "The continuum alone hydrates a small ion too weakly, so with few waters the separate reactants lie too high, by tens of kJ/mol where there are none, and the levels above them are too low. The barrier can still be much higher, with so little water to carry a proton or hydrate the group that leaves."], "members": [{"member": "Si(OH)₃–OSiH₃", "note": "Associative.", "ωB97M-V": 39.7, "PBE0-D3(BJ)": 43.4, "r²SCAN-D4": 37.0, "LC-ωPBE-D3(BJ)": 45.8, "CCSD(T)": 39.7, "ωB97M-V in C-PCM": 38.4}, {"member": "Si(OH)₂F–OSiH₃", "note": "Associative.", "ωB97M-V": 64.1, "PBE0-D3(BJ)": 56.2, "r²SCAN-D4": 54.0, "LC-ωPBE-D3(BJ)": 67.5, "CCSD(T)": 63.9, "ωB97M-V in C-PCM": 58.0}, {"member": "Si(OH)F₂–OSiH₃", "note": "Associative.", "ωB97M-V": 80.8, "PBE0-D3(BJ)": 73.6, "r²SCAN-D4": 71.9, "LC-ωPBE-D3(BJ)": 84.4, "CCSD(T)": 78.9, "ωB97M-V in C-PCM": 79.4}, {"member": "SiF₃–OSiH₃", "note": "Associative.", "ωB97M-V": 74.7, "PBE0-D3(BJ)": 73.2, "r²SCAN-D4": 67.0, "LC-ωPBE-D3(BJ)": 72.7, "CCSD(T)": 84.4, "ωB97M-V in C-PCM": 73.5}], "agreement": {"margin": 4.0, "all methods": {"on_each_member's_sign": {"agree": 4, "disagree": 0}, "on_each_pair's_order": {"agree": 5, "disagree": 1}}, "PBE0-D3(BJ) against ωB97M-V": {"on_each_member's_sign": {"agree": 4, "disagree": 0}, "on_each_pair's_order": {"agree": 5, "disagree": 0, "too_close_to_tell": 1}, "mean_difference": -3.22, "mean_absolute_difference_as_percent_of_the_mean_size": 7.8, "mean_absolute_difference_in_changes_between_members_as_percent_of_their_mean_size": 30.2}, "r²SCAN-D4 against ωB97M-V": {"on_each_member's_sign": {"agree": 4, "disagree": 0}, "on_each_pair's_order": {"agree": 6, "disagree": 0}, "mean_difference": -7.35, "mean_absolute_difference_as_percent_of_the_mean_size": 11.3, "mean_absolute_difference_in_changes_between_members_as_percent_of_their_mean_size": 17.5}, "LC-ωPBE-D3(BJ) against ωB97M-V": {"on_each_member's_sign": {"agree": 4, "disagree": 0}, "on_each_pair's_order": {"agree": 6, "disagree": 0}, "mean_difference": 2.78, "mean_absolute_difference_as_percent_of_the_mean_size": 5.8, "mean_absolute_difference_in_changes_between_members_as_percent_of_their_mean_size": 18.3}, "CCSD(T) against ωB97M-V": {"on_each_member's_sign": {"agree": 4, "disagree": 0}, "on_each_pair's_order": {"agree": 5, "disagree": 1}, "mean_difference": 1.9, "mean_absolute_difference_as_percent_of_the_mean_size": 4.6, "mean_absolute_difference_in_changes_between_members_as_percent_of_their_mean_size": 26.1}, "ωB97M-V in C-PCM against ωB97M-V": {"on_each_member's_sign": {"agree": 4, "disagree": 0}, "on_each_pair's_order": {"agree": 6, "disagree": 0}, "mean_difference": -2.5, "mean_absolute_difference_as_percent_of_the_mean_size": 3.9, "mean_absolute_difference_in_changes_between_members_as_percent_of_their_mean_size": 11.1}}}, {"quantity": "the path's highest free energy above the separate reactants at 25 °C, in kJ/mol", "methods_and_checks": ["Each cluster is a free molecule, whose name gives the bond that breaks after a dash, or as atoms 1 and 2 of its SMILES, and one step's rate isn't a film's etch rate. The functionals' values are def2-TZVPD single points by PySCF 2.15.1, in SMD water unless another continuum is named, on B3LYP-D4's structures, which a learned potential proposed, and with B3LYP-D4's vibrations. Any CCSD(T) is Psi4 1.11's DLPNO, with MP2's correction to the basis limit and ωB97M-V's solvation. The separate reactants are the cluster alone, and the etchant with its waters, each at 1 mol/L but for water, which is pure. Every method's barrier is along the path whose top is the lowest found by ωB97M-V, though it may start from a minimum beside that path, and every method's highest free energy is on that same path, which needn't be the lowest by the other methods. These calculations missed their check against measurements. ωB97M-V's barriers are 13 kJ/mol (17%) off on average for molecules in water, and order 49 of 53 clearly different pairs rightly, but its differences are about as far off as the measured ones are large. Against films' etch rates it's 27 kJ/mol (30%) off for Si, Ge and their compounds, and 44 (54%) too low for metals' oxides. It orders only 24 of 35 clear pairs of films rightly, and wrongly makes nitride faster than silica in dilute HF, and Ge slower than Si in H₂O₂.", "The continuum alone hydrates a small ion too weakly, so with few waters the separate reactants lie too high, by tens of kJ/mol where there are none, and the levels above them are too low. The barrier can still be much higher, with so little water to carry a proton or hydrate the group that leaves."], "members": [{"member": "Si(OH)₃–OSiH₃", "ωB97M-V": 20.8, "PBE0-D3(BJ)": 21.8, "r²SCAN-D4": 10.5, "LC-ωPBE-D3(BJ)": 32.3, "CCSD(T)": 18.8, "ωB97M-V in C-PCM": 17.9}, {"member": "Si(OH)₂F–OSiH₃", "ωB97M-V": 22.3, "PBE0-D3(BJ)": 22.4, "r²SCAN-D4": 10.2, "LC-ωPBE-D3(BJ)": 34.3, "CCSD(T)": 21.3, "ωB97M-V in C-PCM": 19.0}, {"member": "Si(OH)F₂–OSiH₃", "ωB97M-V": 24.3, "PBE0-D3(BJ)": 24.9, "r²SCAN-D4": 13.7, "LC-ωPBE-D3(BJ)": 35.9, "CCSD(T)": 22.5, "ωB97M-V in C-PCM": 24.0}, {"member": "SiF₃–OSiH₃", "ωB97M-V": 26.6, "PBE0-D3(BJ)": 29.5, "r²SCAN-D4": 24.9, "LC-ωPBE-D3(BJ)": 30.4, "CCSD(T)": 29.2, "ωB97M-V in C-PCM": 29.2}], "agreement": {"margin": 4.0, "all methods": {"on_each_member's_sign": {"agree": 4, "disagree": 0}, "on_each_pair's_order": {"agree": 0, "disagree": 1, "too_close_to_tell": 5}}, "PBE0-D3(BJ) against ωB97M-V": {"on_each_member's_sign": {"agree": 4, "disagree": 0}, "on_each_pair's_order": {"agree": 2, "disagree": 0, "too_close_to_tell": 4}, "mean_difference": 1.15, "mean_absolute_difference_as_percent_of_the_mean_size": 4.9, "mean_absolute_difference_in_changes_between_members_as_percent_of_their_mean_size": null}, "r²SCAN-D4 against ωB97M-V": {"on_each_member's_sign": {"agree": 4, "disagree": 0}, "on_each_pair's_order": {"agree": 2, "disagree": 0, "too_close_to_tell": 4}, "mean_difference": -8.68, "mean_absolute_difference_as_percent_of_the_mean_size": 36.9, "mean_absolute_difference_in_changes_between_members_as_percent_of_their_mean_size": null}, "LC-ωPBE-D3(BJ) against ωB97M-V": {"on_each_member's_sign": {"agree": 4, "disagree": 0}, "on_each_pair's_order": {"agree": 0, "disagree": 0, "too_close_to_tell": 6}, "mean_difference": 9.72, "mean_absolute_difference_as_percent_of_the_mean_size": 41.4, "mean_absolute_difference_in_changes_between_members_as_percent_of_their_mean_size": null}, "CCSD(T) against ωB97M-V": {"on_each_member's_sign": {"agree": 4, "disagree": 0}, "on_each_pair's_order": {"agree": 2, "disagree": 0, "too_close_to_tell": 4}, "mean_difference": -0.55, "mean_absolute_difference_as_percent_of_the_mean_size": 7.9, "mean_absolute_difference_in_changes_between_members_as_percent_of_their_mean_size": null}, "ωB97M-V in C-PCM against ωB97M-V": {"on_each_member's_sign": {"agree": 4, "disagree": 0}, "on_each_pair's_order": {"agree": 2, "disagree": 0, "too_close_to_tell": 4}, "mean_difference": -0.975, "mean_absolute_difference_as_percent_of_the_mean_size": 9.7, "mean_absolute_difference_in_changes_between_members_as_percent_of_their_mean_size": null}}}]}